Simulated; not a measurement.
{"material": "Fd-3m LaMg₂(100) on R-3m NaTmS₂(10-14)", "family": "metals on semiconductors and insulators", "design": {"substrate": "NaTmS2", "film": "LaMg2", "fit": 1}, "method": "One abrupt interface between two stoichiometric slabs in vacuum, at 0 K, with the film strained to the substrate. Indices are on the axes of each space group's standard setting. Each crystal was relaxed beforehand in r²SCAN+rVV10 in VASP. The learned potential PET-MAD ranked its faces and endings, and with D3 chose the arrangement, and but for magnetic metals and some other magnets set the film's thinning and inner displacements and each slab's far face, which DFT holds as they are. r²SCAN+rVV10 in our DFT code (PAW, 480 eV, dipole correction) relaxed up to 6 Å on each side of the interface, and the same atoms of each slab alone, for up to three pairs of endings. The values are those of the pair with the highest work of separation less the cost of its two cuts, which is the potential's less what the bare slabs gain in DFT. Band edges are those of the unstrained bulk crystals in HSE06, plus any spin–orbit shift from r²SCAN in VASP, lined up by the atoms' potentials in each slab's middle, and followed to the interface along any field there.", "check_against_measurements": {"summary": "The barriers were compared with published measurements on 249 pairs, whatever face was measured and with a pair's two barriers related by its measured gap, and were 0.45 eV off for electrons and 0.53 for holes (root mean square), with the largest misses on wide gaps. Their differences between two substrates under one metal beat predicting none, though for electrons only narrowly without the gaps of over 5 eV, but those between two metals on one substrate didn't: they were 0.44 eV off against 0.38, though 70% of those measured at 0.2 eV or more had the right sign. The works were compared with those of 62 pairs, mostly from liquid drops on ceramics or glass and then raised by 28% (the median by which the solid metals' calculated surface energies exceed their liquids' measured surface tensions), and were 0.76 J/m² too high on average, most of all on nitrides, SiC and diamond, and their differences were worse than predicting none (1.04 against 0.54 J/m²). The dipole is unchecked. Where two metals' barriers were calculated to differ by 0.65 eV or more, the measured difference was typically a third of that, so a ranking of metals is the calculation's, and may not hold in real contacts. The 25 electron barriers that were calculated at 0.6 eV or less, with 1.5 eV or more for holes, were 0.5 eV too low on average. About a fifth of the library was added after this comparison: most of its magnets, ordered alloys and semimetals, every crystal of over 24 atoms, and those with Pr, Nd or a noble gas. Eleven electron barriers with those metals, seven of them Cr's, were then 0.77 eV off, or 0.43 without Cr on BN, which was 2.2 eV too low. Three more were stopped unfinished.", "properties": {"electron barrier": {"bar": "missed, with an error in a change of substrate of 0.63 eV, against a bar of 0.40 and 1.31 for predicting no change", "least_change_taken_as_resolved": "0.65 eV"}, "hole barrier": {"bar": "missed, with an error in a change of substrate of 0.80 eV, against a bar of 0.40 and 1.71 for predicting no change", "least_change_taken_as_resolved": "0.8 eV"}}, "failed": {"a barrier's change between two metals on one substrate": "an error of 0.44 eV, against a bar of 0.40 and 0.38 for predicting no change", "work of separation": "an error in a change of 1.04 J/m², against a bar of 0.45 and 0.54 for predicting no change"}}, "known_limit": "Against measurements of liquid metals on crystals with a gap, this method's works of separation did worse than predicting no change. They are those of ideal, clean faces, and can be many times the measured ones, above all on diamond, SiC and nitrides. Where our DFT code holds a lanthanide's 4f shell in the core, it uses pslibrary's PAW files with an added f projector. That projector was set by agreement with VASP, so a repeat in VASP isn't wholly independent.", "warnings": ["The 4f electrons of Tm are held in the core, as for a trivalent atom, by pslibrary's PAW files with an added f projector that was set by agreement with VASP.", "Nothing tests how far the two crystals would react in time, or whether this interface could be grown. Other faces, endings or oxygen contents can give very different values."], "substrate": {"formula": "NaTmS2", "space_group": "R-3m", "lattice_lengths_A": [3.896, 3.896, 19.649], "face": "(10-14)", "cells_in_the_ending": 1, "outer_planes_before_relaxing": "NaTmS₂, NaTmS₂ at 2.9 Å", "on_the_relaxed_bare_face": "each element's outermost atom lies at a depth of 0.0 Å for S, 0.1 Å for Na and 0.3 Å for Tm", "hse06_gap_eV": 3.17, "r2scan_rvv10_gap_without_spin_orbit_coupling_eV": 2.67, "spin_orbit_coupling_included": true, "bare_ionisation_energy_eV": 5.76, "bare_electron_affinity_eV": 2.6}, "film": {"formula": "LaMg2", "space_group": "Fd-3m", "lattice_lengths_A": [8.759, 8.759, 8.759], "face": "(100)", "cells_in_the_ending": 1, "outer_planes_before_relaxing": "La, Mg₂ at 1.1 Å, La at 2.2 Å", "on_the_relaxed_bare_face": "each element's outermost atom lies at a depth of 0.0 Å for La and 0.7 Å for Mg", "note": "The lattice lengths are the unstrained crystal's, and the bare levels the strained film's.", "bare_work_function_eV": 2.96}, "fit": "4 cells of LaMg₂(100) on 5 of NaTmS₂(10-14), with [001] along [3-2-1-1], in 154.8 Å² and 212 atoms; the film is strained by +1.4% and −0.5% in the plane and −0.1% along its normal", "values": {"electron_barrier_eV": 0.35, "hole_barrier_eV": 2.82, "work_of_separation_J_per_m2": 0.7, "shortest_distance_across_A": 2.77, "interface_dipole_eV": 0.02}, "standard_errors": {}, "definitions": {"electron_barrier_eV": "The substrate's conduction edge less the Fermi level.", "hole_barrier_eV": "The Fermi level less the substrate's valence edge.", "work_of_separation_J_per_m2": "The energy to part the interface into two relaxed slabs, with the film still strained.", "shortest_distance_across_A": "The shortest distance between an atom of the substrate and one of the film.", "interface_dipole_eV": "How far joining raises the film's levels against the substrate's, from where a common vacuum level puts them."}, "search": ["the learned potential PET-MAD, with D3's dispersion, relaxed 32 placings of 3 pairs of endings, and has a work of separation of 0.80 J/m² for this one", "NaTmS₂ ends, before relaxing and in one cell of its face, in NaTmS₂, NaTmS₂ at 2.9 Å", "LaMg₂ ends, before relaxing and in one cell of its face, in La, Mg₂ at 1.1 Å, La at 2.2 Å", "the potential has no spin, and was given Y in place of Tm"], "other_endings": ["in the same DFT with LaMg₂ ending in Mg, La at 1.1 Å, Mg₂ at 2.2 Å (the cut goes through a plane of Mg₂, and leaves it partly filled, with Mg), which ranks 0.06 J/m² behind: electron barrier 0.31 eV, hole barrier 2.86 eV, dipole +0.42 eV and work of separation 0.72 J/m², with a bare work function of 3.33 eV for LaMg₂ and Mg–S nearest across (its joined cell's furthest atom, of Mg, moved 2.26 Å; less sure, for a rearranged joined cell and a rearranged bare slab)", "in the same DFT with LaMg₂ ending in Mg₂, La at 1.1 Å, Mg₂ at 2.2 Å, which ranks 0.13 J/m² behind: electron barrier 0.18 eV, hole barrier 2.98 eV, dipole +0.75 eV and work of separation 0.59 J/m², with a bare work function of 3.53 eV for LaMg₂ and Mg–S nearest across (its joined cell's furthest atom, of S, moved 0.38 Å; less sure, for charge in r²SCAN's own bands)"], "bonding": "shortest distance across 2.77 Å (Mg–S, the film's atom first); contacts within 1.17 times their covalent radii and 0.7 Å of both atoms' shortest: Mg–S 1.3 per nm² at 2.77–2.81 Å, La–S 5.2 per nm² at 2.82–3.35 Å, La–Tm 1.9 per nm² at 3.33–3.59 Å, Mg–Tm 2.6 per nm² at 3.37–3.77 Å, La–Na 1.9 per nm² at 3.42–3.49 Å, Mg–Na 0.6 per nm² at 3.42 Å", "structure": {"cell_A": [[3.896, 7.946, 0.0], [-15.584, 7.946, 0.0], [0.0, 0.0, 44.8]], "symbols": "S Na Tm S S Na Tm S S Na Tm S S Na Tm S S Na Tm S S Na Tm S S Na Tm S S Na Tm S S Na Tm S S Na Tm S S Na Tm S S Na Tm S S Na Tm S S Na Tm S S Na Tm S S Na Tm S S Na Tm S S Na Tm S S Na Tm S S Na Tm S S Na Tm S S Na Tm S S Na Tm S S Na Tm S S Na Tm S S Na Tm S S Na Tm S S Na Tm S S Na Tm S S Na Tm S S Na Tm S S Na Tm S S Na Tm S S Na Tm S S Na Tm S Mg Mg La Mg Mg La Mg Mg La Mg Mg La Mg Mg La Mg Mg La Mg Mg La Mg Mg La Mg Mg La Mg Mg La Mg Mg La Mg Mg La Mg Mg La Mg Mg La Mg Mg La Mg Mg La Mg Mg La Mg Mg La Mg Mg La Mg Mg La Mg Mg La Mg Mg La Mg Mg La Mg Mg La", "substrate_atoms": 140, "positions_from_the_learned_potential_A": [[-9.74, 14.39, 6.95], [-11.69, 12.32, 7.08], [-11.69, 8.22, 7.25], [-9.74, 10.15, 7.16], [-11.69, 8.38, 9.9], [-9.74, 14.24, 9.89], [-9.74, 10.31, 9.9], [-7.79, 12.18, 9.99], [-9.74, 10.36, 12.67], [-11.69, 8.25, 12.75], [-11.69, 12.22, 12.75], [-9.74, 14.09, 12.83], [-11.69, 12.27, 15.45], [-9.74, 10.16, 15.53], [-9.74, 14.13, 15.53], [-7.79, 8.05, 15.61], [-9.74, 14.18, 18.23], [-11.69, 12.07, 18.31], [-11.69, 8.1, 18.31], [-9.74, 9.96, 18.4], [-11.68, 8.15, 21.08], [-9.74, 14.03, 21.09], [-9.75, 10.04, 21.14], [-7.81, 11.97, 21.2], [-9.8, 10.11, 24.1], [-11.45, 7.84, 23.75], [-11.7, 12.11, 24.07], [-9.7, 14.01, 24.2], [-9.74, 6.44, 6.95], [-7.79, 12.32, 7.08], [-7.79, 8.22, 7.25], [-5.84, 10.15, 7.16], [-7.79, 8.38, 9.9], [-9.74, 6.29, 9.89], [-5.84, 10.31, 9.9], [-7.79, 4.24, 9.99], [-5.84, 10.36, 12.67], [-7.79, 8.25, 12.75], [-7.79, 12.22, 12.75], [-9.74, 6.14, 12.83], [-7.79, 12.27, 15.45], [-5.84, 10.16, 15.53], [-9.74, 6.19, 15.53], [-3.9, 8.05, 15.61], [-9.74, 6.23, 18.23], [-7.79, 12.07, 18.31], [-7.79, 8.1, 18.31], [-5.84, 9.96, 18.4], [-7.81, 8.14, 21.14], [-9.71, 6.06, 21.04], [-5.85, 10.04, 21.14], [-7.79, 4.0, 21.27], [-5.88, 10.15, 23.89], [-7.76, 7.95, 24.01], [-7.91, 12.06, 23.89], [-9.73, 5.76, 24.53], [-5.84, 6.44, 6.95], [-7.79, 4.38, 7.08], [-3.9, 8.22, 7.25], [-1.95, 10.15, 7.16], [-3.9, 8.38, 9.9], [-5.84, 6.29, 9.89], [-1.95, 10.31, 9.9], [-3.9, 4.24, 9.99], [-1.95, 10.36, 12.67], [-3.9, 8.25, 12.75], [-7.79, 4.28, 12.75], [-5.84, 6.14, 12.83], [-7.79, 4.32, 15.45], [-1.95, 10.16, 15.53], [-5.84, 6.19, 15.53], [-0.0, 8.05, 15.61], [-5.84, 6.23, 18.23], [-7.79, 4.13, 18.31], [-3.9, 8.1, 18.31], [-1.95, 9.96, 18.4], [-3.91, 8.12, 21.1], [-5.84, 6.06, 21.11], [-1.97, 10.02, 21.09], [-3.87, 3.95, 21.21], [-1.96, 9.96, 23.87], [-3.95, 8.02, 23.92], [-7.68, 4.02, 24.01], [-5.73, 5.84, 23.98], [1.95, 6.44, 6.95], [0.0, 4.38, 7.08], [0.0, 0.28, 7.25], [-13.64, 10.15, 7.16], [0.0, 0.43, 9.9], [1.95, 6.29, 9.89], [-13.64, 10.31, 9.9], [-11.69, 12.18, 9.99], [-13.64, 10.36, 12.67], [0.0, 0.3, 12.75], [0.0, 4.28, 12.75], [1.95, 6.14, 12.83], [0.0, 4.32, 15.45], [-13.64, 10.16, 15.53], [1.95, 6.19, 15.53], [-11.69, 8.05, 15.61], [1.95, 6.23, 18.23], [0.0, 4.13, 18.31], [0.0, 0.15, 18.31], [-13.64, 9.96, 18.4], [0.04, 0.19, 21.04], [1.94, 6.05, 21.09], [-13.63, 10.09, 21.1], [-11.67, 11.97, 21.3], [-13.6, 10.09, 23.83], [-15.47, 7.97, 23.69], [-0.03, 4.02, 24.13], [1.86, 6.0, 23.93], [-1.95, 6.44, 6.95], [-3.89, 4.38, 7.08], [0.0, 8.22, 7.25], [-1.95, 2.21, 7.16], [0.0, 8.38, 9.9], [-1.95, 6.29, 9.89], [-1.95, 2.36, 9.9], [-0.0, 4.24, 9.99], [-1.95, 2.41, 12.67], [0.0, 8.25, 12.75], [-3.9, 4.28, 12.75], [-1.95, 6.14, 12.83], [-3.9, 4.32, 15.45], [-1.95, 2.22, 15.53], [-1.95, 6.19, 15.53], [-0.0, 0.11, 15.61], [-1.95, 6.23, 18.23], [-3.9, 4.13, 18.31], [-0.0, 8.1, 18.31], [-1.95, 2.02, 18.4], [-0.02, 8.11, 21.06], [-1.98, 6.04, 21.02], [-1.93, 2.03, 21.13], [-0.05, 4.0, 21.36], [-1.91, 1.94, 23.97], [-0.31, 7.8, 23.72], [-3.86, 3.79, 23.88], [-2.1, 5.75, 24.71], [1.62, 5.86, 37.85], [-12.99, 10.79, 37.85], [-9.58, 10.31, 36.8], [-12.0, 12.79, 35.81], [-9.12, 13.78, 35.8], [-12.51, 9.32, 34.85], [-10.06, 11.8, 33.64], [-11.04, 14.78, 33.64], [2.11, 4.35, 32.59], [-8.12, 10.81, 31.49], [-11.04, 9.81, 31.49], [-10.52, 13.3, 30.37], [1.63, 5.86, 29.41], [-12.99, 10.76, 29.47], [-9.62, 10.24, 27.33], [-12.03, 12.58, 27.38], [-9.26, 13.64, 26.87], [-13.22, 9.21, 26.47], [-6.18, 9.83, 37.85], [-5.2, 6.82, 37.85], [-1.79, 6.34, 36.8], [-4.21, 8.82, 35.81], [-1.32, 9.81, 35.8], [-4.72, 5.34, 34.85], [-2.27, 7.83, 33.64], [-3.25, 10.8, 33.64], [-5.69, 8.32, 32.59], [-0.33, 6.83, 31.49], [-3.25, 5.84, 31.49], [-2.71, 9.36, 30.43], [-6.17, 9.77, 29.53], [-5.18, 6.89, 29.52], [-1.68, 6.35, 27.79], [-4.06, 8.83, 27.44], [-1.3, 10.03, 26.84], [-4.53, 5.67, 26.59], [-4.23, 3.87, 37.85], [0.65, 8.8, 37.85], [0.16, 0.38, 36.8], [-2.26, 2.86, 35.81], [0.62, 3.85, 35.8], [1.13, 7.33, 34.85], [-0.32, 1.87, 33.64], [-1.3, 4.84, 33.64], [-3.74, 2.36, 32.59], [-13.96, 8.82, 31.49], [2.59, 7.83, 31.49], [-0.86, 3.33, 30.45], [-4.17, 3.83, 29.39], [0.61, 8.82, 29.26], [0.15, 0.37, 28.39], [-2.23, 2.91, 27.14], [0.63, 3.9, 27.44], [1.89, 7.46, 26.38], [-12.02, 7.84, 37.85], [-7.15, 12.78, 37.85], [-7.63, 4.35, 36.8], [-10.05, 6.83, 35.81], [-7.17, 7.82, 35.8], [-6.66, 11.3, 34.85], [-8.12, 5.84, 33.64], [-9.1, 8.82, 33.64], [-11.53, 6.34, 32.59], [-6.17, 4.85, 31.49], [-5.2, 11.8, 31.49], [-8.66, 7.31, 30.33], [-12.0, 7.78, 29.27], [-7.21, 12.82, 29.31], [-7.65, 4.32, 28.34], [-10.03, 6.75, 27.0], [-7.08, 7.87, 27.38], [-6.14, 11.21, 26.64]], "relaxed_positions_A": [[-9.74, 14.39, 6.95], [-11.69, 12.32, 7.08], [-11.69, 8.22, 7.25], [-9.74, 10.15, 7.16], [-11.69, 8.38, 9.9], [-9.74, 14.24, 9.89], [-9.74, 10.31, 9.9], [-7.79, 12.18, 9.99], [-9.74, 10.36, 12.67], [-11.69, 8.25, 12.75], [-11.69, 12.22, 12.75], [-9.74, 14.09, 12.83], [-11.69, 12.27, 15.45], [-9.74, 10.16, 15.53], [-9.74, 14.13, 15.53], [-7.79, 8.05, 15.61], [-9.74, 14.18, 18.23], [-11.69, 12.07, 18.31], [-11.69, 8.1, 18.31], [-9.74, 9.96, 18.4], [-11.68, 8.16, 21.01], [-9.73, 14.01, 21.09], [-9.75, 10.03, 21.14], [-7.8, 11.9, 21.14], [-9.78, 10.13, 23.92], [-11.45, 7.83, 23.73], [-11.68, 12.1, 23.94], [-9.68, 13.92, 24.02], [-9.74, 6.44, 6.95], [-7.79, 12.32, 7.08], [-7.79, 8.22, 7.25], [-5.84, 10.15, 7.16], [-7.79, 8.38, 9.9], [-9.74, 6.29, 9.89], [-5.84, 10.31, 9.9], [-7.79, 4.24, 9.99], [-5.84, 10.36, 12.67], [-7.79, 8.25, 12.75], [-7.79, 12.22, 12.75], [-9.74, 6.14, 12.83], [-7.79, 12.27, 15.45], [-5.84, 10.16, 15.53], [-9.74, 6.19, 15.53], [-3.9, 8.05, 15.61], [-9.74, 6.23, 18.23], [-7.79, 12.07, 18.31], [-7.79, 8.1, 18.31], [-5.84, 9.96, 18.4], [-7.81, 8.15, 21.05], [-9.71, 6.03, 21.1], [-5.85, 10.02, 21.12], [-7.78, 3.94, 21.21], [-5.87, 10.13, 23.78], [-7.74, 7.94, 24.0], [-7.87, 12.04, 23.77], [-9.71, 5.69, 24.38], [-5.84, 6.44, 6.95], [-7.79, 4.38, 7.08], [-3.9, 8.22, 7.25], [-1.95, 10.15, 7.16], [-3.9, 8.38, 9.9], [-5.84, 6.29, 9.89], [-1.95, 10.31, 9.9], [-3.9, 4.24, 9.99], [-1.95, 10.36, 12.67], [-3.9, 8.25, 12.75], [-7.79, 4.28, 12.75], [-5.84, 6.14, 12.83], [-7.79, 4.32, 15.45], [-1.95, 10.16, 15.53], [-5.84, 6.19, 15.53], [0.0, 8.05, 15.61], [-5.84, 6.23, 18.23], [-7.79, 4.13, 18.31], [-3.9, 8.1, 18.31], [-1.95, 9.96, 18.4], [-3.9, 8.14, 21.02], [-5.83, 6.03, 21.1], [-1.96, 10.01, 21.07], [-3.86, 3.89, 21.18], [-1.95, 9.96, 23.76], [-3.94, 7.99, 23.88], [-7.67, 3.98, 23.89], [-5.76, 5.77, 23.92], [1.95, 6.44, 6.95], [0.0, 4.38, 7.08], [0.0, 0.28, 7.25], [-13.64, 10.15, 7.16], [0.0, 0.43, 9.9], [1.95, 6.29, 9.89], [-13.64, 10.31, 9.9], [-11.69, 12.18, 9.99], [-13.64, 10.36, 12.67], [0.0, 0.3, 12.75], [0.0, 4.28, 12.75], [1.95, 6.14, 12.83], [0.0, 4.32, 15.45], [-13.64, 10.16, 15.53], [1.95, 6.19, 15.53], [-11.69, 8.05, 15.61], [1.95, 6.23, 18.23], [0.0, 4.13, 18.31], [0.0, 0.15, 18.31], [-13.64, 9.96, 18.4], [0.04, 0.21, 20.98], [1.94, 6.04, 21.07], [-13.63, 10.07, 21.09], [-11.67, 11.91, 21.23], [-13.58, 10.11, 23.76], [-15.46, 7.96, 23.71], [-0.03, 3.98, 24.07], [1.87, 5.93, 23.86], [-1.95, 6.44, 6.95], [-3.89, 4.38, 7.08], [0.0, 8.22, 7.25], [-1.95, 2.21, 7.16], [0.0, 8.38, 9.9], [-1.95, 6.29, 9.89], [-1.95, 2.36, 9.9], [-0.0, 4.24, 9.99], [-1.95, 2.41, 12.67], [0.0, 8.25, 12.75], [-3.9, 4.28, 12.75], [-1.95, 6.14, 12.83], [-3.9, 4.32, 15.45], [-1.95, 2.22, 15.53], [-1.95, 6.19, 15.53], [0.0, 0.11, 15.61], [-1.95, 6.23, 18.23], [-3.9, 4.13, 18.31], [0.0, 8.1, 18.31], [-1.95, 2.02, 18.4], [-0.01, 8.13, 20.98], [-1.97, 6.01, 21.1], [-1.92, 2.03, 21.12], [-0.03, 3.94, 21.31], [-1.9, 1.97, 23.84], [-0.28, 7.82, 23.66], [-3.85, 3.78, 23.83], [-2.08, 5.72, 24.47], [1.58, 5.83, 37.9], [-13.02, 10.76, 37.89], [-9.61, 10.28, 36.85], [-12.03, 12.76, 35.85], [-9.15, 13.75, 35.85], [-12.54, 9.28, 34.9], [-10.1, 11.77, 33.69], [-11.08, 14.74, 33.69], [2.07, 4.32, 32.63], [-8.15, 10.77, 31.54], [-11.08, 9.78, 31.54], [-10.6, 13.21, 30.44], [1.57, 5.83, 29.4], [-13.01, 10.75, 29.46], [-9.59, 10.23, 27.23], [-12.02, 12.55, 27.3], [-9.24, 13.67, 26.78], [-13.13, 9.3, 26.42], [-6.21, 9.8, 37.9], [-5.23, 6.78, 37.89], [-1.82, 6.3, 36.85], [-4.24, 8.79, 35.85], [-1.36, 9.78, 35.85], [-4.75, 5.31, 34.9], [-2.31, 7.8, 33.69], [-3.28, 10.77, 33.69], [-5.72, 8.29, 32.63], [-0.36, 6.8, 31.54], [-3.28, 5.81, 31.54], [-2.74, 9.28, 30.51], [-6.2, 9.78, 29.48], [-5.19, 6.85, 29.5], [-1.67, 6.33, 27.74], [-4.05, 8.78, 27.4], [-1.31, 10.02, 26.77], [-4.57, 5.59, 26.52], [-4.26, 3.84, 37.9], [0.61, 8.77, 37.89], [0.13, 0.34, 36.85], [-2.29, 2.83, 35.85], [0.59, 3.82, 35.85], [1.1, 7.3, 34.9], [-0.36, 1.84, 33.69], [-1.34, 4.81, 33.69], [-3.77, 2.33, 32.63], [-14.0, 8.79, 31.54], [2.56, 7.79, 31.54], [-0.91, 3.35, 30.5], [-4.23, 3.81, 29.38], [0.6, 8.78, 29.25], [0.15, 0.31, 28.34], [-2.25, 2.87, 27.11], [0.59, 3.88, 27.38], [1.8, 7.35, 26.33], [-12.05, 7.81, 37.9], [-7.18, 12.74, 37.89], [-7.67, 4.32, 36.85], [-10.08, 6.8, 35.85], [-7.2, 7.79, 35.85], [-6.7, 11.27, 34.9], [-8.15, 5.81, 33.69], [-9.13, 8.78, 33.69], [-11.56, 6.3, 32.63], [-6.21, 4.81, 31.54], [-5.23, 11.77, 31.54], [-8.68, 7.33, 30.41], [-12.04, 7.75, 29.26], [-7.25, 12.76, 29.28], [-7.63, 4.28, 28.29], [-10.03, 6.73, 26.93], [-7.1, 7.84, 27.36], [-6.12, 11.19, 26.51]], "largest_force_eV_per_A": 0.032}, "run_times": ["structure search with the learned potential PET-MAD and D3 (212 atoms): 429 s on 16 vCPUs (AMD EPYC).", "r²SCAN+rVV10 potentials and edges of a bulk crystal in our DFT code (4 atoms): 8 s on 16 vCPUs (Intel Xeon).", "HSE06 band edges of a bulk crystal in our DFT code (4 atoms): 19 s on 16 vCPUs (AMD EPYC).", "r²SCAN+rVV10 relaxation of a slab in our DFT code, 7 runs (72 to 212 atoms): 124 to 1,578 s each on 16 vCPUs (AMD EPYC, Intel Xeon).", "r²SCAN+rVV10 single point of a slab in our DFT code, 7 runs (72 to 212 atoms): 118 to 786 s each on 16 vCPUs (Intel Xeon)."]}